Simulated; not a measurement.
{"formula": "ZrNi6Al", "space_group": "P4/mmm", "property": "magnetic ground state among collinear orders", "method": {"name": "r²SCAN", "program": "dft", "known_error": "On metals of V to Ni other than oxides and halides in our tests, it told rightly whether a magnet has a net moment or is an antiferromagnet in 82 of 96, made strong magnets' net moments 14% too large on average, and gave moments to 13 of 22 that have no magnetic order. Its competing phases and elements may have used one too. Put on one zero, their energies agreed within 0.13 meV per atom in nine of ten, but about one magnetic run in fifty ended in another state."}, "notes": ["The moments are spins alone, and a site's is that within a sphere whose radius is about 0.4 of its atom's shortest bond.", "A label such as Ni2 counts that element's sites, in the structure's order.", "Moments that are too large can reverse the polarisation's sign, as they do in iron.", "In our tests r²SCAN made most magnetic metals' net moments too large, a few by over half. A weak moment can be several times too large, and even a large one may not be real."], "caution": "Some of these results are doubtful; see the notes after them.", "values": {"magnetic_order": "ferromagnetic", "kind_of_order_is_decided_in_this_method": true, "net_moment_μB_per_formula_unit": 0.5, "magnetisation_T": 0.061, "site_moments_μB": {"Ni2": 0.25, "Ni3": 0.1}, "spin_polarisation_at_fermi_level_percent": -76, "list_of_orders": [{"order": "parallel spins", "energy_meV_per_magnetic_atom": 0}, {"order": "spins opposed in all of the Ni2–Ni2 pairs at 7.07 Å", "energy_meV_per_magnetic_atom": 4.8}, {"order": "no moments", "energy_meV_per_magnetic_atom": 8.7}]}, "structure": {"cell": {"a": 3.665, "c": 7.07}, "sites": [["Zr", "1a", 0, 0, 0], ["Ni", "1c", 0.5, 0.5, 0], ["Ni", "1d", 0.5, 0.5, 0.5], ["Ni", "4i", 0, 0.5, 0.2661], ["Al", "1b", 0, 0, 0.5]], "relaxed_in": "r²SCAN", "starting_structure": "a guess, made by putting other elements into another crystal's structure, and relaxing or resizing it with learned potentials"}, "ground_state": {"method": "r²SCAN", "program": "dft", "energy_above_hull_meV_per_atom": 10}, "notes_on_the_results": {"notes": ["By their coarse meshes of k-points, the list's energies can be several meV off.", "The polarisation is averaged over about 0.1 eV, and is negative since it favours the minority spin.", "DFT often gives a metal weak moments that the real one lacks, so this one's may not be real.", "This is the lowest state found from seven collinear starts. The list's distances and energies, per magnetic atom, are from rougher runs with fewer k-points, on the structure relaxed from parallel spins. With the two compared states relaxed and with the full k-points, the best other state lies 5.2 meV per magnetic atom higher. The atoms that count as magnetic here are 1/6 of the Ni."]}}